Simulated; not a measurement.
{"formula": "Y3Pd8Zn", "space_group": "R3m", "property": "Bader charges", "method": {"name": "r²SCAN, with Bader's analysis of the density", "program": "our DFT code", "known_error": "In our tests on over 100 crystals, our DFT code's and VASP's mean charges of an element differed by 0.01 e in the median, and by about 0.3 e at most, in perchlorates, where our DFT code's match a calculation with all the electrons."}, "notes": ["Sites are numbered by element in the order of the structure's list, and are given only where an element's atoms differ by 0.05 e or more.", "A Bader charge is not an oxidation state: in a salt it's usually smaller, and in an alloy it also counts how the atoms share the space.", "Our own script averages the atoms' charges, and gives any maximum of the density on a bond between two like atoms of a non-metal or metalloid to those atoms.", "Electrons between the atoms, as in an electride, count as an atom's unless the density has a maximum there."], "values": {"mean_charges_e": {"Y": 1.74, "Pd": -0.66, "Zn": 0.1}, "charges_of_unlike_sites_e": {"Pd1": -0.54, "Pd2": -0.74, "Pd3": -0.68, "Pd4": -0.67}, "mean_basin_volumes_Å3": {"Y": 15.4, "Pd": 19.3, "Zn": 17.1}}, "structure": {"cell": {"a": 5.358, "c": 26.273}, "sites": [["Y", "3a", 0, 0, 0], ["Y", "3a", 0, 0, 0.1309], ["Y", "3a", 0, 0, 0.5229], ["Pd", "3a", 0, 0, 0.3199], ["Pd", "3a", 0, 0, 0.8202], ["Pd", "9b", 0.1664, 0.8336, 0.4037], ["Pd", "9b", 0.1681, 0.8319, 0.9034], ["Zn", "3a", 0, 0, 0.6486]], "relaxed_in": "r²SCAN", "starting_structure": "a guess, made by putting other elements into a known structure and scaling its cell"}, "ground_state": {"method": "r²SCAN", "program": "our DFT code", "energy_above_hull_meV_per_atom": 146, "magnetic_order": "none"}, "run_times": {"this_property": ["Our DFT code, r²SCAN single point with Bader charges (12 atoms, 500 k-points): 59 s on 4 vCPUs (AMD EPYC)."]}}